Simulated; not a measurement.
{"formula": "NiRh4Ga3", "space_group": "R-3m", "property": "magnetic ground state among collinear orders", "method": {"name": "r²SCAN", "program": "dft", "known_error": "On metals of V to Ni other than oxides and halides in our tests, it told rightly whether a magnet has a net moment or is an antiferromagnet in 82 of 96, made strong magnets' net moments 14% too large on average, and gave moments to 13 of 22 that have no magnetic order. Its competing phases and elements may have used any of our builds. Put on one zero, their energies agreed within 0.13 meV per atom in nine of ten, but about one magnetic run in fifty ended in another state."}, "notes": ["The moments are spins alone, and a site's is that within a sphere whose radius is about 0.4 of its atom's shortest bond.", "A label such as Rh1 counts that element's sites, in the structure's order.", "Moments that are too large can reverse the polarisation's sign, as they do in iron.", "In our tests r²SCAN made most magnetic metals' net moments too large, a few by over half. A weak moment can be several times too large, and even a large one may not be real."], "caution": "Some of these results are doubtful; see the notes after them.", "values": {"magnetic_order": "ferromagnetic", "kind_of_order_is_decided_in_this_method": true, "net_moment_μB_per_formula_unit": 1.53, "magnetisation_T": 0.17, "site_moments_μB": {"Ni": 0.97, "Rh1": 0.15, "Rh2": 0.2}, "spin_polarisation_at_fermi_level_percent": -63, "list_of_orders": [{"order": "parallel spins", "energy_meV_per_magnetic_atom": 0}, {"order": "spins opposed in 2/3 of the Ni–Ni pairs at 4.21 Å, 1/3 at 7.29 Å and 2/3 at 7.32 Å", "energy_meV_per_magnetic_atom": 4.7}, {"order": "spins opposed in 2/3 of the Ni–Ni pairs at 4.21 Å, 1/3 at 7.29 Å and 1/3 at 7.32 Å", "energy_meV_per_magnetic_atom": 11.6}, {"order": "spins opposed in 2/3 of the Ni–Ni pairs at 4.21 Å, 1/3 at 7.29 Å and half at 7.32 Å", "energy_meV_per_magnetic_atom": 13.6}]}, "structure": {"cell": {"a": 4.21, "c": 20.706}, "sites": [["Ni", "3a", 0, 0, 0], ["Rh", "6c", 0, 0, 0.1262], ["Rh", "6c", 0, 0, 0.3775], ["Ga", "3b", 0, 0, 0.5], ["Ga", "6c", 0, 0, 0.2549]], "relaxed_in": "r²SCAN", "starting_structure": "a guess, made by putting other elements into another crystal's structure, and relaxing or resizing it with learned potentials"}, "ground_state": {"method": "r²SCAN", "program": "dft", "energy_above_hull_meV_per_atom": 0}, "notes_on_the_results": {"notes": ["By their coarse meshes of k-points, the list's energies can be several meV off.", "The polarisation is averaged over about 0.1 eV, and is negative since it favours the minority spin.", "Learned potentials relaxed some other structures of this formula and put them higher, and DFT didn't calculate them, so one may still be lower.", "This is the lowest state found from eight collinear starts. The list's distances and energies, per Ni, are from rougher runs with fewer k-points, on the structure relaxed from parallel spins. With the two compared states relaxed and with the full k-points, the best other state of short period (spins opposed in 2/3 of the pairs at 4.21 Å, 2/3 at 7.29 Å and 1/3 at 7.32 Å) lies 17.0 meV per Ni higher. An order that turns over less often, as with two layers up and two down, or unevenly, as with one spin in four, lies closer to parallel spins, at +9.1 meV per Ni with the full k-points, but isn't counted as the best other state. At least one more order whose period is longer than the shortest in its direction lies closer too, and isn't counted either. The list leaves out further states, from +16.3 up.", "By our own fit to the orders' energies, the couplings compete. So a non-collinear order, which this search leaves out, is likely to be lower."]}}